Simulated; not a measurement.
{"series": "Local modes of B_i in cubic BN, by charge", "what_changes": "the charge", "about": "These values are gathered from the members' own records, and the series may have further members that aren't given here. A pair of members is compared in the methods that have both. The methods disagree on it if two put it in opposite orders, each by more than any stated margin, and it's otherwise too close to tell if one is within that margin. Signs are counted likewise. A percentage is null where the mean size is within the margin. Agreement between methods doesn't show that they're right.", "quantities": [{"quantity": "the harmonic wavenumber of the highest local vibrational mode of the defect's light atoms and their neighbours, in cm⁻¹", "methods_and_checks": ["Plane-wave PAW DFT in VASP, by finite displacements, in cells of 64 to 224 sites. Each method relaxes the defect itself, on one fixed lattice. A mode counts as local only outside the host's phonon bands, so a defect with none may still vibrate faster than one whose mode lies in a gap between them. Another method's value is for the mode that is highest in r²SCAN, though it may not be that method's own highest. It's r²SCAN's value times their ratio, which may be from a smaller cell or fewer k-points. A small v is a vacancy. For modes of heavier atoms, r²SCAN passed a check against 45 measured lines in semiconductors, with none in an oxide. It found no mode for one. Its harmonic values of the rest were 2.0% off on average and 9% at worst, and its changes between defects in one host were 8% off, with the right sign in 269 of the 270 that were over 3%. HSE06 was about 2% off, and PBEsol and RPBE 3 to 4% too low."], "members": [{"member": "-1", "note": "In r²SCAN it lies 30% above the host's phonon bands. The light atom with the largest share is B (51%), which is nearest to N at 1.32 Å and B at 1.52 Å.", "r²SCAN": 1701.0, "HSE06": 1709.0, "PBEsol": 1662.0, "RPBE": 1667.0}, {"member": "0", "note": "In r²SCAN it lies 37% above the host's phonon bands. The light atom with the largest share is B (54%), which is nearest to N at 1.27 Å and B at 1.54 Å.", "r²SCAN": 1801.0, "HSE06": 1810.0, "PBEsol": 1761.0, "RPBE": 1765.0}, {"member": "+1", "note": "In r²SCAN it lies 32% above the host's phonon bands. The light atom with the largest share is B (48%), which is nearest to N at 1.42 Å and B at 1.42 Å.", "r²SCAN": 1734.0, "HSE06": 1726.0, "PBEsol": 1674.0, "RPBE": 1690.0}, {"member": "+3", "note": "In r²SCAN no such mode was found."}], "agreement": {"margin": 10.0, "all methods": {"on_each_member's_sign": {"agree": 3, "disagree": 0}, "on_each_pair's_order": {"agree": 3, "disagree": 0}}, "HSE06 against r²SCAN": {"on_each_member's_sign": {"agree": 3, "disagree": 0}, "on_each_pair's_order": {"agree": 3, "disagree": 0}, "mean_difference": 3.0, "mean_absolute_difference_as_percent_of_the_mean_size": 0.5, "mean_absolute_difference_in_changes_between_members_as_percent_of_their_mean_size": 17.0}, "PBEsol against r²SCAN": {"on_each_member's_sign": {"agree": 3, "disagree": 0}, "on_each_pair's_order": {"agree": 3, "disagree": 0}, "mean_difference": -46.3, "mean_absolute_difference_as_percent_of_the_mean_size": 2.7, "mean_absolute_difference_in_changes_between_members_as_percent_of_their_mean_size": 21.0}, "RPBE against r²SCAN": {"on_each_member's_sign": {"agree": 3, "disagree": 0}, "on_each_pair's_order": {"agree": 3, "disagree": 0}, "mean_difference": -38.0, "mean_absolute_difference_as_percent_of_the_mean_size": 2.2, "mean_absolute_difference_in_changes_between_members_as_percent_of_their_mean_size": 10.0}}}]}